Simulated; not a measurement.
{"formula": "Sc2SnSe4", "space_group": "C2/m", "property": "band gap", "method": {"name": "HSE06, without phonons or spin–orbit coupling, but for the values that name the coupling", "program": "dft", "known_error": "In our tests on 27 semiconductors to which it gave under 1 eV, HSE06 missed the measured gap by 0.2 eV on average."}, "notes": ["HSE06's band edges were sought on its k-mesh, at points where the ground state's bands lie at or near their edges, and where its own levels pointed to a narrower gap. So a place that symmetry doesn't fix is usually taken from those bands, and is only rough.", "The change that spin–orbit coupling makes to the gap is from HSE06 made self-consistent with it.", "Coordinates of k are in the reciprocal axes of the conventional cell."], "caution": "The crystal's structure or ground state is in some doubt; see the notes after the results.", "values": {"band_gap_eV": 0.62, "gap_type": "indirect", "valence_top_at": "zone-boundary point k = (1, 0, 0)", "conduction_bottom_at": "zone-boundary point k = (0.5, 0.5, −0.5)", "least_direct_gap_eV": 1.37, "least_direct_gap_at": "near k = (0.91, 0, −0.23)", "band_gap_with_spin_orbit_eV": 0.59, "least_direct_gap_with_spin_orbit_eV": 1.34}, "structure": {"cell": {"a": 15.247, "b": 3.919, "c": 6.708, "beta": 114.23}, "sites": [["Sc", "4i", 0.2625, 0, 0.2759], ["Sn", "2a", 0, 0, 0], ["Se", "4i", 0.1352, 0, 0.4682], ["Se", "4i", 0.3539, 0, 0.0081]], "relaxed_in": "r²SCAN+rVV10", "starting_structure": "a guess, made by putting other elements into a known structure and scaling its cell"}, "ground_state": {"method": "r²SCAN+rVV10", "program": "dft", "energy_above_hull_meV_per_atom": 64, "band_gap_eV": 0.29, "band_gap_with_spin_orbit_eV": 0.27, "magnetic_order": "none"}, "notes_on_the_results": {"notes": ["The remaining notes are on the crystal's structure and ground state.", "Another structure of this formula, one built by analogy in space group Pnma, lies 31 meV per atom below the crystal."]}, "run_times": {"this_property": ["HSE06 single point with band energies, 2 runs (7 atoms): 16 s (36 k-points, bands at 2 k-points) and 18 s (80 k-points, bands at 4 k-points) on 16 vCPUs (AMD EPYC).", "HSE06+SOC single point with band energies (7 atoms, 36 k-points, bands at 2 k-points): 88 s on 16 vCPUs (AMD EPYC).", "Together these used 33 vCPU-minutes."]}}